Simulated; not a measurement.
{"formula": "EuCuCmTe3", "space_group": "Cmcm", "property": "orbital make-up of the electronic states", "method": {"name": "r²SCAN+rVV10, with Löwdin's projections of the states", "program": "our DFT code", "known_error": "In our tests on 61 crystals, our DFT code and VASP agreed within 0.05 eV on a centre and 1 point on a share nine times in ten, but another choice of orbitals often changes a share by 10 to 60% of itself, and typically moves a centre by 0.1 eV, or by 0.3 for an early metal's d and 0.7 for a metal's p."}, "notes": ["Our DFT code projects the states on free atoms' orbitals, made orthogonal by Löwdin's method, and our own script averages over energy, so counts and shares are approximate.", "A shell's centre is the mean energy of the middle 80% of its filled states, over all its element's atoms, and its marks are the means around their 10% and 90% points. Its count includes its share of the bonds, so a formally empty shell has one too.", "Energies are from the valence-band top, and states are counted down to −12 eV, or −17 for Eu 5d, Cm 6d, Te 5s and Te 5p. A shell may have gaps between its marks, so its centre is a mean and needn't be a level. Weight in a distant band can pull a mark far out, and the centre too.", "In reality the 5f states of Cm are much changed by spin–orbit coupling and by correlation, which are left out, so their figures are only a rough guide.", "The shares of the highest filled and the lowest empty state are means over any states that are degenerate with them. Those within 0.3 eV can differ, since a flatter band nearby can outweigh that state.", "The rest of the states lies in shells that aren't named, such as most elements' outer s, or in no orbital, as between the atoms. Most metals' empty p shells aren't projected on, so their neighbours' counts and shares take in part of that weight.", "The d shells of Eu and Cm are wide enough to take in part of the neighbours' states, so their weight in the filled states can be too high.", "These states are calculated without spin–orbit coupling, which would split Eu 4f and Te 5p, and could mix or swap the make-up of the band edges.", "The remaining notes are on the crystal's structure and ground state.", "Nearly all the compounds of Cm from which the hull is built are copies of like elements' compounds, so a missing competing phase is likelier than usual.", "r²SCAN can make the volume of a compound of divalent Eu 5% too small.", "r²SCAN puts europium's filled 4f states too high, so the real gap may be much wider than r²SCAN's.", "With spin–orbit coupling a gap in r²SCAN+rVV10 is usually too narrow, so it needn't be nearer the real one than the gap without.", "r²SCAN+rVV10 can choose the wrong magnetic order, or give one to a crystal that really has none."], "caution": "The crystal's structure or ground state is in some doubt; see the notes after the results.", "values": {"filled_shells": {"Eu 5d": {"electrons_per_atom": 1.4, "centre_eV": null, "lower_mark_eV": null, "upper_mark_eV": -1.6}, "Eu 4f": {"electrons_per_atom": 7.0, "centre_eV": -0.11, "lower_mark_eV": -0.2, "upper_mark_eV": -0.1}, "Cu 3d": {"electrons_per_atom": 9.8, "centre_eV": -2.88, "lower_mark_eV": -3.9, "upper_mark_eV": -1.7}, "Cm 6d": {"electrons_per_atom": 2.1, "centre_eV": null, "lower_mark_eV": null, "upper_mark_eV": -1.7}, "Cm 5f": {"electrons_per_atom": 7.2, "centre_eV": -4.13, "lower_mark_eV": -4.4, "upper_mark_eV": -3.6}, "Te 5s": {"electrons_per_atom": 1.7, "centre_eV": -11.68, "lower_mark_eV": -12.2, "upper_mark_eV": -10.0}, "Te 5p": {"electrons_per_atom": 4.5, "centre_eV": -3.27, "lower_mark_eV": -5.0, "upper_mark_eV": -1.5}}, "shares_within_0.3_eV_of_the_valence_band_top_percent": {"Eu 4f": 97, "Te 5p": 1, "Cm 6d": 1}, "shares_within_0.3_eV_of_the_conduction_band_bottom_percent": {"Cm 6d": 48, "Eu 5d": 21, "Eu 4f": 10, "Te 5p": 9, "Cm 5f": 4, "Cu 3d": 3, "the rest": 5}, "shares_of_the_highest_filled_state_percent": {"Eu 4f": 84, "Te 5p": 12, "Cm 5f": 2, "Cu 3d": 1, "Eu 5d": 1}, "shares_of_the_lowest_empty_state_percent": {"Cm 6d": 34, "Eu 4f": 28, "Eu 5d": 22, "Te 5p": 6, "Cu 3d": 4, "Cm 5f": 1, "Te 5s": 1, "the rest": 5}, "other_spins_edge_below_the_valence_band_top_eV": 0.63, "other_spins_edge_above_the_conduction_band_bottom_eV": 0.01, "top_and_bottom_have_opposite_spins": false}, "structure": {"cell": {"a": 4.322, "b": 14.263, "c": 11.422}, "sites": [["Eu", "4c", 0, 0.2454, 0.25], ["Cu", "4c", 0, 0.5287, 0.25], ["Cm", "4a", 0, 0, 0], ["Te", "4c", 0, 0.9185, 0.25], ["Te", "8f", 0, 0.3551, 0.5712]], "relaxed_in": "r²SCAN+rVV10", "starting_structure": "a guess, made by putting other elements into another crystal's structure, with its cell estimated from like compounds, by learned potentials and a fit to DFT's volumes"}, "ground_state": {"method": "r²SCAN+rVV10", "program": "our DFT code", "energy_above_hull_meV_per_atom": 0, "magnetic_order": "ferrimagnetic", "kind_of_order_is_decided_in_this_method": false}, "notes_on_the_results": {"notes": ["Part of Eu 5d lies far down, among the s bands, which pull its lower mark down to −11.6 eV, and can pull its centre too, which comes out at −4.40 eV, so neither is given as a value.", "Part of Cm 6d lies far down, among the s bands, which pull its lower mark down to −11.1 eV, and can pull its centre too, which comes out at −4.08 eV, so neither is given as a value.", "The remaining notes are on the crystal's structure and ground state.", "The magnetic order is undecided, since the lowest states are too close to rank with confidence.", "The gap depends on the order: in r²SCAN+rVV10 and on the same k-points, another state, with opposed spins and no net moment, has a gap that is 0.05 eV wider."]}, "run_times": {"this_property": ["Our DFT code, r²SCAN+rVV10 single point with density of states (12 atoms, 147 k-points, 980-point k-mesh for the density of states, spin-polarised): 4.9 min on 16 vCPUs (Intel Xeon)."]}}